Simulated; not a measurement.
{"title": "Diffusion of Re through Ni₃Si, as an interstitial", "series": ["Guests in Ni₃Si, between the sites", "Re in silicides, between the sites"], "method": "Plane-wave PAW DFT in our DFT code, in a neutral periodic cell of the ideal crystal, of fixed size, at 0 K, with no zero-point energy or spin–orbit coupling. The learned potential PET-MAD-S 1.6 proposed starting structures, and gives none of the values. r²SCAN relaxed them with quicker settings: a 2×2×2 k-mesh, a smearing of 0.2 eV, coarser grids, larger cores for a host's late metals, and plane waves that fade out around 390 eV. r²SCAN's energies are single points at those structures, on a 7×7×7 mesh (interpolated from a coarser one) with that cutoff at 510 eV and a search for lower electronic and magnetic states, and are extrapolated from a smearing of 0.1 eV to none. PBEsol, RPBE and optB86b-vdW gave single points on the coarse mesh, with spin only where r²SCAN has moments and with those structures stretched to each one's own lattice, and take r²SCAN's correction for the mesh.", "search": "The potential found 11 forms and tried 85 paths between them. r²SCAN then made 29 relaxations, screened the saddles that could matter by single points, and made 18 climbing-image elastic bands, from bent starts. No saddle's vibrations were calculated. The search lets the guest push out a host atom that stays near, but adds no other defect to the ideal crystal. This is diffusion through the perfect lattice, while in a real film grain boundaries are often much faster.", "definitions": "The migration barrier is the highest saddle of the lowest path found on which the guest can travel without end, over the defect's lowest form. The highest saddle over the guest's own element is the solution energy plus the barrier. The guest comes from hexagonal close-packed Re. A relaxation volume is by how much the defect would swell a free crystal, and directions are on the conventional cell's three axes.", "known_errors": "Interstitials' barriers in compounds haven't been checked against measurements. In tests, a final mesh 1.6 times as dense moved 9 barriers by 0.01 eV on average (0.4% of their size, and 0.03 eV at most), and 21 vacancies' formation energies by 0.03 eV on average (1.4% of their size, and 0.13 eV at most). Cells of twice the size moved 14 barriers by 0.09 eV on average (3.0% of their size, and 0.39 eV at most), and 12 vacancies' formation energies by 0.07 eV on average (2.3% of their size, and 0.29 eV at most). VASP in our DFT code's place moved 7 barriers by 0.01 eV on average (0.3% of their size, and 0.02 eV at most), and 4 vacancies' formation energies by 0.01 eV on average (0.3% of their size, and 0.02 eV at most). The search can miss a lower path or form. Of 53 routes that a test searched again, twice as hard and with other potentials, 4 ended with a saddle or a resting form over 0.1 eV lower, and 2 with one that much higher, by up to 23% of the barrier. ", "host": {"name": "Ni₃Si", "structure": "Cu₃Au type", "space_group": "Pm-3m (221)", "r²SCAN lattice constants, Å": [3.464, 3.464, 3.464], "r²SCAN bulk modulus, GPa": 240, "supercell": "108 sites, at least 10.39 Å from their images", "formation energy, eV per atom": {"r²SCAN": -0.43, "PBEsol": -0.53, "RPBE": -0.43, "optB86b-vdW": -0.45}, "r²SCAN mean Bader charges, e": {"Ni": -0.16, "Si": 0.47}, "r²SCAN chemical potentials, in eV from the pure elements'": {"Ni-rich": {"Ni": 0.0, "Si": -1.74}, "Si-rich": {"Ni": -0.58, "Si": 0.0}}}, "values": {"migration barrier, eV": {"r²SCAN": 1.33, "PBEsol": 1.29, "RPBE": 1.03, "optB86b-vdW": 1.11}, "solution energy, eV": {"r²SCAN": 5.12, "PBEsol": 5.12, "RPBE": 4.49, "optB86b-vdW": 4.73}, "highest saddle over the guest's own element, eV": {"r²SCAN": 6.45, "PBEsol": 6.41, "RPBE": 5.52, "optB86b-vdW": 5.84}, "directions": "That barrier is for travel within the (0 0 1) plane or any equivalent.", "migration barrier in all three dimensions, eV": {"r²SCAN": 1.44, "PBEsol": 1.44, "RPBE": 1.25, "optB86b-vdW": 1.32}, "agreement": "r²SCAN, PBEsol, RPBE and optB86b-vdW put the migration barrier from 1.03 to 1.33 eV, a spread of 23% of r²SCAN's value."}, "rates": {"about": "Each is log₁₀ of a rate in s⁻¹, as ν exp(−E/kT) with that functional's energy. ν is 3.6 THz, the frequency in a sine-shaped well of the limiting hop's r²SCAN height, length and mass. That leaves out the entropy and the number of equivalent hops, which can add two or more decades, and an error of 0.1 eV is 0.75 decades at 400 °C.", "one interstitial's passages over the highest saddle": {"100 °C": {"r²SCAN": -5.4, "PBEsol": -4.9, "RPBE": -1.4, "optB86b-vdW": -2.5}, "400 °C": {"r²SCAN": 2.6, "PBEsol": 2.9, "RPBE": 4.8, "optB86b-vdW": 4.2}, "800 °C": {"r²SCAN": 6.3, "PBEsol": 6.5, "RPBE": 7.7, "optB86b-vdW": 7.3}}}, "the lowest form, in r²SCAN": {"form": "The guest is on a site of Ni, 0.13 Å from its centre. Empty or shared site: Ni (2.3 Å from the guest). An atom of Ni (2.6 Å from the guest) lies off the sites, 2.06 Å from an atom of Ni. An atom of Ni (2.6 Å from the guest) lies off the sites, 2.06 Å from an atom of Ni.", "guest's nearest atoms' distances, Å": {"Ni": [2.52, 2.53, 2.53, 2.55, 2.56, 2.57, 2.57, 2.57, 2.57], "Si": [2.57, 2.57, 2.58, 2.58]}, "guest's Bader charge, e": 0.06, "guest's Bader volume, Å³": 14.6, "guest's moment, μB": 0.55, "relaxation volume, Å³": 24.4, "atoms around the guest (x y z from it, Å)": "Ni 0.00 1.66 1.89; Ni -1.87 1.67 0.36; Ni 1.87 1.66 0.36; Ni 0.00 -1.92 -1.68; Ni -1.75 -1.88 0.08; Si -1.88 -0.35 -1.71; Ni 1.75 -1.88 0.08; Si 1.88 -0.35 -1.71; Ni 1.03 1.63 -1.69; Ni -1.03 1.63 -1.69; Ni 0.00 -1.83 1.80; Si -1.77 -0.13 1.86; Si 1.77 -0.13 1.86; Ni 0.00 3.29 0.00; Ni 0.00 -0.06 -3.31; Ni -3.48 -0.13 0.09; Ni 3.48 -0.13 0.09"}, "the highest saddle, in r²SCAN": {"on a hop in which": "an atom of Ni moves 1.2 Å and the guest moves 1.11 Å", "guest's nearest atoms' distances, Å": {"Ni": [2.14, 2.26, 2.29, 2.45, 2.58, 2.58, 2.67, 2.67], "Si": [2.3, 2.3]}, "guest's Bader charge, e": -0.64, "guest's Bader volume, Å³": 15.8, "guest's moment, μB": 0.0, "relaxation volume, Å³": 28.4, "atoms around the guest (x y z from it, Å)": "Ni -0.27 0.00 2.13; Ni 2.12 0.00 -0.79; Ni -2.12 0.00 -0.86; Si -0.12 -2.13 -0.87; Si -0.12 2.13 -0.87; Ni -0.09 0.00 -2.45; Ni 1.64 -1.72 1.01; Ni 1.64 1.72 1.01; Ni -1.80 1.70 0.99; Ni -1.80 -1.70 0.99; Ni 1.83 0.00 2.82; Ni 1.65 1.75 -2.46; Ni 1.65 -1.75 -2.46; Si -0.07 2.01 2.85; Si -0.07 -2.01 2.85"}, "path": {"about": "Energies here are r²SCAN's with the quicker settings, over form A, which is the lowest with the final ones. These hops can be repeated without end, and each round advances the guest by 2.45 Å along [1 -1 0] on average.", "forms": {"A": {"energy, eV": 0.0, "form": "The guest is on a site of Ni, 0.13 Å from its centre. Empty or shared site: Ni (2.3 Å from the guest). An atom of Ni (2.6 Å from the guest) lies off the sites, 2.06 Å from an atom of Ni. An atom of Ni (2.6 Å from the guest) lies off the sites, 2.06 Å from an atom of Ni."}, "B": {"energy, eV": 1.35, "form": "The guest lies off the sites, 1.43 Å from the nearest. Empty or shared sites: Ni (1.4 Å from the guest), Ni (1.4 Å from the guest). An atom of Ni (2.2 Å from the guest) lies off the sites, 2.18 Å from an atom of Si. An atom of Ni (2.2 Å from the guest) lies off the sites, 2.18 Å from an atom of Si."}, "C": {"energy, eV": 0.54, "form": "The guest is on a site of Ni, 0.37 Å from its centre. Empty or shared site: Ni (2.8 Å from the guest). An atom of Ni (2.3 Å from the guest) lies off the sites, 2.02 Å from an atom of Ni. An atom of Ni (3.6 Å from the guest) lies off the sites, 2.02 Å from an atom of Ni."}, "D": {"energy, eV": 0.03, "form": "The guest is on a site of Ni, 0.05 Å from its centre. Empty or shared site: Ni (3.4 Å from the guest). An atom of Ni (2.5 Å from the guest) lies off the sites, 2.02 Å from an atom of Ni. An atom of Ni (4.5 Å from the guest) lies off the sites, 2.02 Å from an atom of Ni."}, "E": {"energy, eV": 0.28, "form": "The guest is on a site of Ni, 0.04 Å from its centre. Empty or shared site: Ni (3.5 Å from the guest). An atom of Ni (3.7 Å from the guest) lies off the sites, 2.03 Å from an atom of Ni. An atom of Ni (3.7 Å from the guest) lies off the sites, 2.03 Å from an atom of Ni."}}, "hops": [{"from": "B", "to": "C", "in which": "an atom of Ni moves 1.2 Å and the guest moves 1.11 Å", "top, eV": 1.39}, {"from": "C", "to": "D", "in which": "an atom of Ni moves 1.09 Å", "top, eV": 0.63}, {"from": "D", "to": "C", "in which": "an atom of Ni moves 1.09 Å", "top, eV": 0.63}, {"from": "C", "to": "E", "in which": "an atom of Ni moves 1.0 Å", "top, eV": 0.68}, {"from": "E", "to": "C", "in which": "an atom of Ni moves 1.0 Å", "top, eV": 0.68}, {"from": "C", "to": "B", "in which": "an atom of Ni moves 1.2 Å and the guest moves 1.11 Å", "top, eV": 1.39}]}, "run_times": ["r²SCAN relaxation of the perfect supercell, in our DFT code (108 atoms): 38 s on 16 vCPUs (AMD EPYC).", "r²SCAN single points at the full cutoff, on the fine mesh with a search for lower electronic states, and on the coarse mesh, in our DFT code, 5 runs (108 to 109 atoms): 38 to 80 s each on one H100.", "single points in PBEsol, RPBE, optB86b-vdW, in our DFT code, 2 runs (108 to 109 atoms): 28 to 61 s each on one H100.", "relaxations of a reference crystal or molecule in each functional, in our DFT code, 8 runs (1 to 8 atoms): 6 to 20 s each on 8 vCPUs (AMD EPYC).", "a search for forms and paths with the learned potential PET-MAD-S 1.6, which only proposes structures (109 atoms): 3,328 s on 8 vCPUs (Intel Xeon).", "a stretch of the search for the lowest path, which is many r²SCAN relaxations and elastic bands, in our DFT code (109 atoms): 1,204 s on one H100."]}